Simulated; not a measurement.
{"formula": "Fr2LiAcBr6", "space_group": "Fm-3m", "property": "Bader charges", "method": {"name": "r²SCAN+rVV10, with Bader's analysis of the density", "program": "our DFT code", "known_error": "In our tests on over 100 crystals, our DFT code's and VASP's mean charges of an element differed by 0.01 e in the median, and by about 0.3 e at most, in perchlorates, where our DFT code's match a calculation with all the electrons."}, "notes": ["A Bader charge is not an oxidation state: in a salt it's usually smaller, and in an alloy it also counts how the atoms share the space.", "Our own script averages the atoms' charges, and gives any maximum of the density on a bond between two like atoms of a non-metal or metalloid to those atoms.", "The values leave out spin–orbit coupling.", "The remaining notes are on the crystal's structure and ground state.", "Nearly all the compounds of Fr from which the hull is built are copies of like elements' compounds, so a missing competing phase is likelier than usual.", "The gap of a halide in r²SCAN+rVV10 is typically 25 to 35% too narrow, by our tests."], "structure": {"cell": {"a": 11.39}, "sites": [["Fr", "8c", 0.25, 0.25, 0.25], ["Li", "4a", 0, 0, 0], ["Ac", "4b", 0.5, 0.5, 0.5], ["Br", "24e", 0.2374, 0, 0]], "relaxed_in": "r²SCAN+rVV10", "starting_structure": "a guess, made by putting other elements into another crystal's structure, with its cell estimated from like compounds, by learned potentials and a fit to DFT's volumes"}, "values": {"mean_charges_e": {"Fr": 0.87, "Li": 0.91, "Ac": 2.13, "Br": -0.8}, "mean_basin_volumes_Å3": {"Fr": 45.6, "Li": 3.8, "Ac": 24.5, "Br": 41.6}}, "ground_state": {"method": "r²SCAN+rVV10", "program": "our DFT code", "energy_above_hull_meV_per_atom": 26, "magnetic_order": "none"}, "run_times": {"this_property": ["Our DFT code, r²SCAN+rVV10 single point with Bader charges (10 atoms, 5×5×5 k-mesh): 29 s on 4 vCPUs (Intel Xeon)."]}}